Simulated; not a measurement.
{"formula": "CuCo4GaS8", "space_group": "F-43m", "property": "orbital make-up of the electronic states", "method": {"name": "r²SCAN, with Löwdin's projections of the states", "program": "our DFT code", "known_error": "In our tests on 61 crystals, our DFT code and VASP agreed within 0.05 eV on a centre and 1 point on a share nine times in ten, but another choice of orbitals often changes a share by 10 to 60% of itself, and typically moves a centre by 0.1 eV, or by 0.3 for an early metal's d and 0.7 for a metal's p."}, "notes": ["Our DFT code projects the states on free atoms' orbitals, made orthogonal by Löwdin's method, and our own script averages over energy, so counts and shares are approximate.", "A shell's centre is the mean energy of the middle 80% of its filled states, over all its element's atoms, and its marks are the means around their 10% and 90% points. Its count includes its share of the bonds, so a formally empty shell has one too.", "Energies are from the valence-band top, and states are counted down to −12 eV, or −17 for Ga 4s, Ga 4p and S 3p. A shell may have gaps between its marks, so its centre is a mean and needn't be a level. Weight in a distant band can pull a mark far out, and the centre too.", "The shares of the highest filled and the lowest empty state are means over any states that are degenerate with them. Those within 0.3 eV can differ, since a flatter band nearby can outweigh that state.", "The rest of the states lies in shells that aren't named, such as most elements' outer s, or in no orbital, as between the atoms. Most metals' empty p shells aren't projected on, so their neighbours' counts and shares take in part of that weight.", "The remaining notes are on the crystal's structure and ground state.", "r²SCAN puts Cu's and Ag's filled d levels too high, so such a compound's gap is typically 0.6 to 1.1 eV too narrow, and can close."], "structure": {"cell": {"a": 9.534}, "sites": [["Cu", "4a", 0, 0, 0], ["Co", "16e", 0.6277, 0.6277, 0.6277], ["Ga", "4c", 0.25, 0.25, 0.25], ["S", "16e", 0.3886, 0.3886, 0.3886], ["S", "16e", 0.8615, 0.8615, 0.8615]], "relaxed_in": "r²SCAN", "starting_structure": "a guess, made by putting other elements into another crystal's structure, and relaxing or resizing it with learned potentials"}, "values": {"filled_shells": {"Cu 3d": {"electrons_per_atom": 9.6, "centre_eV": -2.12, "lower_mark_eV": -3.9, "upper_mark_eV": -0.8}, "Co 3d": {"electrons_per_atom": 7.6, "centre_eV": -1.75, "lower_mark_eV": -4.2, "upper_mark_eV": -0.5}, "Ga 4s": {"electrons_per_atom": 1.0, "centre_eV": -8.38, "lower_mark_eV": -14.3, "upper_mark_eV": -3.2}, "Ga 4p": {"electrons_per_atom": 1.7, "centre_eV": null, "lower_mark_eV": null, "upper_mark_eV": -1.5}, "S 3p": {"electrons_per_atom": 4.6, "centre_eV": -3.86, "lower_mark_eV": -6.3, "upper_mark_eV": -1.0}}, "shares_within_0.3_eV_of_the_valence_band_top_percent": {"S 3p": 48, "Co 3d": 39, "Cu 3d": 9, "the rest": 3}, "shares_within_0.3_eV_of_the_conduction_band_bottom_percent": {"Co 3d": 56, "S 3p": 26, "Ga 4p": 5, "Cu 3d": 2, "Ga 4s": 1, "the rest": 11}, "shares_of_the_highest_filled_state_percent": {"S 3p": 64, "Co 3d": 20, "Cu 3d": 11, "Ga 4p": 1, "the rest": 4}, "shares_of_the_lowest_empty_state_percent": {"Co 3d": 57, "S 3p": 23, "Ga 4p": 6, "Cu 3d": 3, "the rest": 11}}, "ground_state": {"method": "r²SCAN", "program": "our DFT code", "energy_above_hull_meV_per_atom": 0, "magnetic_order": "none"}, "notes_on_the_results": {"notes": ["Part of Ga 4p lies far down, among the s bands, which pull its lower mark down to −14.1 eV, and can pull its centre too, which comes out at −7.10 eV, so neither is given as a value."]}, "run_times": {"this_property": ["Our DFT code, r²SCAN single point with density of states (14 atoms, 6×6×6 k-mesh, 10×10×10 k-mesh for the density of states): 16 s on 16 vCPUs (AMD EPYC)."]}}